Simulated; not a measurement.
{"formula": "Y2Sn3", "space_group": "P-1", "property": "electric field gradients and quadrupole couplings", "method": {"name": "r²SCAN", "program": "dft", "known_error": "In our tests on 74 crystals, 83 quadrupole couplings of various elements lay typically 10% from the measured ones, and within 25% four times in five, though small ones can be far off."}, "notes": ["The gradients are for atoms at rest. Vzz is the tensor's principal value of largest size. A site's number counts its element's sites in the structure's order.", "Spin–orbit coupling is left out, which can move the gradients at and beside Sn. In our tests it moved some heavy elements' by next to nothing, and Bi's in Bi₂Se₃ by over half."], "caution": "Some of these results are doubtful; see the notes after them.", "structure": {"cell": {"a": 6.281, "b": 8.38, "c": 10.979, "alpha": 107.74, "beta": 96.97, "gamma": 100.6}, "sites": [["Y", "2i", 0.0382, 0.2474, 0.4365], ["Y", "2i", 0.1283, 0.2497, 0.8851], ["Y", "2i", 0.3317, 0.5329, 0.2474], ["Y", "2i", 0.4451, 0.0732, 0.1628], ["Sn", "2i", 0.0434, 0.852, 0.8816], ["Sn", "2i", 0.1736, 0.5284, 0.7222], ["Sn", "2i", 0.2198, 0.9066, 0.3618], ["Sn", "2i", 0.3217, 0.1034, 0.6405], ["Sn", "2i", 0.3554, 0.6647, 0.0037], ["Sn", "2i", 0.4392, 0.6688, 0.5551]], "relaxed_in": "r²SCAN", "starting_structure": "a guess, made by putting other elements into another crystal's structure, and relaxing or resizing it with learned potentials"}, "values": {"sites": {"Y1": {"Vzz_1e21_V_per_m2": -2.29, "asymmetry": 0.92}, "Y2": {"Vzz_1e21_V_per_m2": 2.59, "asymmetry": 0.29}, "Y3": {"Vzz_1e21_V_per_m2": 1.01, "asymmetry": 0.9}, "Y4": {"Vzz_1e21_V_per_m2": 1.94, "asymmetry": 0.69}, "Sn1": {"Vzz_1e21_V_per_m2": -18.7, "asymmetry": 0.81, "Vzz_axis": "at 87° to its shortest bond (to Sn)"}, "Sn2": {"Vzz_1e21_V_per_m2": -10.6, "asymmetry": 0.4, "Vzz_axis": "at 65° to its shortest bond (to Sn)"}, "Sn3": {"Vzz_1e21_V_per_m2": -8.63, "asymmetry": 0.75, "Vzz_axis": "at 80° to its shortest bond (to Sn)"}, "Sn4": {"Vzz_1e21_V_per_m2": -10.2, "asymmetry": 0.54, "Vzz_axis": "at 75° to its shortest bond (to Sn)"}, "Sn5": {"Vzz_1e21_V_per_m2": -20.9, "asymmetry": 0.37, "Vzz_axis": "at 87° to its shortest bond (to Sn)"}, "Sn6": {"Vzz_1e21_V_per_m2": 22.6, "asymmetry": 0.61, "Vzz_axis": "at 36° to its shortest bond (to Sn)"}}}, "ground_state": {"method": "r²SCAN", "program": "dft", "energy_above_hull_meV_per_atom": 34, "magnetic_order": "none"}, "notes_on_the_results": {"notes": ["By Löwdin's projections, Sn1's p orbital along the axis of Vzz holds 1.17 electrons, and the two across it 0.90 each on average; Sn5's p orbital along the axis of Vzz holds 1.18 electrons, and the two across it 0.86 each on average; Sn6's p orbital along the axis of Vzz holds 0.73 electrons, and the two across it 1.01 each on average. These counts move charge from anions to cations, so they compare only between sites with like neighbours, and to about 0.03 electron. In our tests such counts followed large changes of a gradient, but not always those of about 10%.", "At Y1, Y2, Y3 and Y4, a coarser mesh of k-points may change the gradient by up to a quarter, or by 0.04 × 10²¹ V/m² where it is small.", "Where the asymmetry is near 1, Vzz's sign and axis say little."]}, "run_times": {"this_property": ["r²SCAN single point with electric field gradients, 2 runs (20 atoms): 65 s (192 k-points) and 1.7 min (420 k-points) on 16 vCPUs (Intel Xeon).", "r²SCAN single point (20 atoms, 192 k-points): 75 s on 16 vCPUs (Intel Xeon).", "Together these used 65 vCPU-minutes."]}}